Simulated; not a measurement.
{"title": "Diffusion of Be through TaSi₂, as an interstitial", "series": ["Be in silicides, between the sites", "Guests in TaSi₂, between the sites"], "method": "Plane-wave PAW DFT in our DFT code, in a neutral periodic cell of the ideal crystal, of fixed size, at 0 K, with no zero-point energy or spin–orbit coupling. The learned potential PET-OMat-S 1.0 proposed starting structures, and gives none of the values. r²SCAN relaxed them with quicker settings: a 2×2×2 k-mesh, a smearing of 0.2 eV, coarser grids, larger cores for a host's late metals, and plane waves that fade out around 390 eV. r²SCAN's energies are single points at those structures, on a 5×5×5 mesh (interpolated from a coarser one) with that cutoff at 390 eV and a search for lower electronic and magnetic states, and are extrapolated from a smearing of 0.1 eV to none. PBEsol, RPBE and optB86b-vdW gave single points on the coarse mesh, with spin only where r²SCAN has moments and with those structures stretched to each one's own lattice, and take r²SCAN's correction for the mesh. Tantalum has 13 valence electrons.", "search": "The potential found 9 forms and tried 16 paths between them. r²SCAN then made 9 relaxations, screened the saddles that could matter by single points, and made 3 climbing-image elastic bands, from bent starts. No saddle's vibrations were calculated. The search lets the guest push out a host atom that stays near, but adds no other defect to the ideal crystal. This is diffusion through the perfect lattice, while in a real film grain boundaries are often much faster.", "definitions": "The migration barrier is the highest saddle of the lowest path found on which the guest can travel without end, over the defect's lowest form. The highest saddle over the guest's own element is the solution energy plus the barrier. The guest comes from hexagonal close-packed Be. A relaxation volume is by how much the defect would swell the crystal at a fixed shape (which the bulk modulus also assumes), and directions are on the conventional cell's three axes.", "known_errors": "Interstitials' barriers in compounds haven't been checked against measurements. In tests, a final mesh 1.6 times as dense moved 9 barriers by 0.01 eV on average (0.4% of their size, and 0.03 eV at most), and 21 vacancies' formation energies by 0.03 eV on average (1.4% of their size, and 0.13 eV at most). Cells of twice the size moved 14 barriers by 0.09 eV on average (3.0% of their size, and 0.39 eV at most), and 12 vacancies' formation energies by 0.07 eV on average (2.3% of their size, and 0.29 eV at most). VASP in our DFT code's place moved 7 barriers by 0.01 eV on average (0.3% of their size, and 0.02 eV at most), and 4 vacancies' formation energies by 0.01 eV on average (0.3% of their size, and 0.02 eV at most). The search can miss a lower path or form. Of 53 routes that a test searched again, twice as hard and with other potentials, 4 ended with a saddle or a resting form over 0.1 eV lower, and 2 with one that much higher, by up to 23% of the barrier. ", "host": {"name": "TaSi₂", "structure": "CrSi₂ type", "space_group": "P6_222 (180)", "r²SCAN lattice constants, Å": [4.777, 4.777, 6.556], "r²SCAN bulk modulus, GPa": 196, "supercell": "162 sites, at least 13.11 Å from their images", "formation energy, eV per atom": {"r²SCAN": -0.46, "PBEsol": -0.58, "RPBE": -0.44, "optB86b-vdW": -0.45}, "r²SCAN mean Bader charges, e": {"Ta": 0.94, "Si": -0.47}, "r²SCAN chemical potentials, in eV from the pure elements'": {"Ta-rich": {"Ta": 0.0, "Si": -0.69}, "Si-rich": {"Ta": -1.38, "Si": 0.0}}}, "values": {"migration barrier, eV": {"r²SCAN": 1.77, "PBEsol": 1.75, "RPBE": 1.64, "optB86b-vdW": 1.71}, "solution energy, eV": {"r²SCAN": 1.76, "PBEsol": 1.78, "RPBE": 1.72, "optB86b-vdW": 1.69}, "highest saddle over the guest's own element, eV": {"r²SCAN": 3.54, "PBEsol": 3.53, "RPBE": 3.36, "optB86b-vdW": 3.4}, "directions": "That barrier is for travel along [1 0 0] or any equivalent.", "migration barrier in all three dimensions, eV": {"r²SCAN": 2.26, "PBEsol": 2.22, "RPBE": 2.08, "optB86b-vdW": 2.16}, "agreement": "r²SCAN, PBEsol, RPBE and optB86b-vdW put the migration barrier from 1.64 to 1.77 eV, a spread of 7% of r²SCAN's value."}, "rates": {"about": "Each is log₁₀ of a rate in s⁻¹, as ν exp(−E/kT) with that functional's energy. ν is 13 THz, the frequency in a sine-shaped well of the limiting hop's r²SCAN height, length and mass. That leaves out the entropy and the number of equivalent hops, which can add two or more decades, and an error of 0.1 eV is 0.75 decades at 400 °C.", "one interstitial's passages over the highest saddle": {"100 °C": {"r²SCAN": -10.8, "PBEsol": -10.5, "RPBE": -9.0, "optB86b-vdW": -10.0}, "400 °C": {"r²SCAN": -0.2, "PBEsol": -0.0, "RPBE": 0.8, "optB86b-vdW": 0.3}, "800 °C": {"r²SCAN": 4.8, "PBEsol": 4.9, "RPBE": 5.4, "optB86b-vdW": 5.1}}}, "the lowest form, in r²SCAN": {"form": "The guest lies off the sites, 1.71 Å from the nearest.", "guest's nearest atoms' distances, Å": {"Si": [2.04, 2.04, 2.04, 2.04], "Ta": [2.61, 2.61, 2.61, 2.61]}, "guest's Bader charge, e": 1.31, "guest's Bader volume, Å³": 2.3, "guest's moment, μB": 0.0, "relaxation volume, Å³": 9.2, "atoms around the guest (x y z from it, Å)": "Si -1.31 0.89 -1.28; Si 1.31 -0.89 -1.28; Si 1.30 0.89 1.29; Si -1.31 -0.89 1.29; Ta -1.17 -2.05 -1.10; Ta 1.17 2.05 -1.10; Ta 1.17 -2.06 1.10; Ta -1.17 2.06 1.10"}, "the highest saddle, in r²SCAN": {"on a hop in which": "the guest moves 2.39 Å", "guest's nearest atoms' distances, Å": {"Si": [2.03, 2.13, 2.4], "Ta": [2.37, 2.59]}, "guest's moment, μB": 0.0, "relaxation volume, Å³": 10.9, "atoms around the guest (x y z from it, Å)": "Si -1.52 -0.76 1.10; Si 0.78 0.54 -1.91; Ta 1.98 1.26 0.33; Si 1.87 -1.47 0.33; Ta -1.67 -0.83 -1.80; Si -0.51 2.60 0.32; Ta -0.48 1.19 2.51; Si 0.73 -2.12 -1.83; Ta -0.43 -2.92 0.34; Si 1.87 -0.16 2.50; Si -1.65 1.98 -1.84; Ta -2.91 1.25 0.34; Si -0.23 -1.59 2.75"}, "path": {"about": "Energies here are r²SCAN's with the quicker settings, over form A, which is the lowest with the final ones. These hops can be repeated without end, and each round advances the guest by 4.78 Å along [1 0 0] on average.", "forms": {"A": {"energy, eV": 0.0, "form": "The guest lies off the sites, 1.71 Å from the nearest."}, "B": {"energy, eV": 0.17, "form": "The guest lies off the sites, 1.78 Å from the nearest."}}, "hops": [{"from": "A", "to": "B", "in which": "the guest moves 2.39 Å", "top, eV": 1.78}, {"from": "B", "to": "A", "in which": "the guest moves 2.39 Å", "top, eV": 1.78}]}, "run_times": ["r²SCAN relaxation of the perfect supercell, in our DFT code (162 atoms): 145 s on 16 vCPUs (AMD EPYC).", "r²SCAN single points at the full cutoff, on the fine mesh with a search for lower electronic states, and on the coarse mesh, in our DFT code (162 atoms): 557 s on 32 vCPUs (AMD EPYC).", "single points in PBEsol, RPBE, optB86b-vdW, in our DFT code (162 atoms): 196 s on 8 vCPUs (AMD EPYC).", "relaxations of a reference crystal or molecule in each functional, in our DFT code, 8 runs (1 to 9 atoms): 5 to 43 s each on 8 vCPUs (AMD EPYC).", "a search for forms and paths with the learned potential PET-OMat-S 1.0, which only proposes structures (163 atoms): 862 s on 8 vCPUs (AMD EPYC).", "a stretch of the search for the lowest path, which is many r²SCAN relaxations and elastic bands, in our DFT code (163 atoms): 159 s on one H100.", "r²SCAN single points at the full cutoff, on the fine mesh with a search for lower electronic states, and on the coarse mesh, in our DFT code, 3 runs (163 atoms): 32 to 42 s each on one H100.", "single points in PBEsol, RPBE, optB86b-vdW, in our DFT code (163 atoms): 23 s on one H100."]}